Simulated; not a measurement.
{"formula": "RbS2AtO8", "space_group": "C2/m", "property": "orbital make-up of the electronic states", "method": {"name": "r²SCAN, with Löwdin's projections of the states", "program": "our DFT code", "known_error": "In our tests on 61 crystals, our DFT code and VASP agreed within 0.05 eV on a centre and 1 point on a share nine times in ten, but another choice of orbitals often changes a share by 10 to 60% of itself, and typically moves a centre by 0.1 eV, or by 0.3 for an early metal's d and 0.7 for a metal's p."}, "notes": ["Our DFT code projects the states on free atoms' orbitals, made orthogonal by Löwdin's method, and our own script averages over energy, so counts and shares are approximate.", "A shell's centre is the mean energy of the middle 80% of its filled states, over all its element's atoms, and its marks are the means around their 10% and 90% points. Its count includes its share of the bonds, so a formally empty shell has one too.", "What a shell has below the lowest energy that is counted, as in the 2s bands of N, O and F, is left out, so its count can be short.", "Energies are from the valence-band top, and states are counted down to −12 eV, or −17 for Rb 4p. A shell may have gaps between its marks, so its centre is a mean and needn't be a level. Weight in a distant band can pull a mark far out, and the centre too.", "The shares of the highest filled and the lowest empty state are means over any states that are degenerate with them. Those within 0.3 eV can differ, since a flatter band nearby can outweigh that state.", "The rest of the states lies in shells that aren't named, such as most elements' outer s, or in no orbital, as between the atoms. Most metals' empty p shells aren't projected on, so their neighbours' counts and shares take in part of that weight.", "These states are calculated without spin–orbit coupling, which would split At 6p and Rb 4p.", "The remaining notes are on the crystal's structure and ground state.", "Nearly all the compounds of At from which the hull is built are copies of like elements' compounds, so a missing competing phase is likelier than usual.", "Spin–orbit coupling, left out unless a result names it, is strong in At. In our r²SCAN tests it raised four astatides' formation energies by 0.2 eV per At atom, lowered KAtF₄'s by as much, and narrowed the astatides' gaps by up to 0.9 eV.", "The gap in r²SCAN is typically 20 to 30% too narrow, by our tests."], "structure": {"cell": {"a": 10.663, "b": 5.294, "c": 8.828, "beta": 120.48}, "sites": [["Rb", "2a", 0, 0, 0], ["S", "4i", 0.4078, 0, 0.2316], ["At", "2c", 0, 0, 0.5], ["O", "4i", 0.2974, 0, 0.2801], ["O", "4i", 0.3612, 0, 0.0471], ["O", "8j", 0.0102, 0.2728, 0.3162]], "relaxed_in": "r²SCAN", "starting_structure": "a guess, made by putting other elements into another crystal's structure, with its cell estimated from like compounds, by learned potentials and a fit to DFT's volumes"}, "values": {"filled_shells": {"Rb 4p": {"electrons_per_atom": 6.0, "centre_eV": -8.09, "lower_mark_eV": -8.2, "upper_mark_eV": -7.7}, "S 3p": {"electrons_per_atom": 1.2, "centre_eV": -6.24, "lower_mark_eV": -7.9, "upper_mark_eV": -3.6}, "At 6p": {"electrons_per_atom": 3.2, "centre_eV": -2.73, "lower_mark_eV": -8.6, "upper_mark_eV": -0.1}, "O 2p": {"electrons_per_atom": 4.8, "centre_eV": -3.12, "lower_mark_eV": -7.1, "upper_mark_eV": -0.8}}, "shares_within_0.3_eV_of_the_valence_band_top_percent": {"At 6p": 57, "O 2p": 41, "the rest": 2}, "shares_within_0.3_eV_of_the_conduction_band_bottom_percent": {"At 6p": 61, "O 2p": 25, "S 3p": 2, "the rest": 12}, "shares_of_the_highest_filled_state_percent": {"At 6p": 52, "O 2p": 46, "S 3p": 1, "the rest": 2}, "shares_of_the_lowest_empty_state_percent": {"At 6p": 61, "O 2p": 27, "S 3p": 2, "the rest": 9}}, "ground_state": {"method": "r²SCAN", "program": "our DFT code", "energy_above_hull_meV_per_atom": 0, "magnetic_order": "none"}, "notes_on_the_results": {"notes": ["The highest energy at which Rb 4p holds most of the states is −7.95 eV, with no empty range between that and the next filled states."]}, "run_times": {"this_property": ["Our DFT code, r²SCAN single point with density of states (12 atoms, 6×6×6 k-mesh, 12×12×12 k-mesh for the density of states): 40 s on 16 vCPUs (Intel Xeon)."]}}